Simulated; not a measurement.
{"formula": "VMnB2", "space_group": "Pnma", "property": "altermagnetism and spin splitting", "method": {"name": "r²SCAN", "program": "dft", "known_error": "Its classing of a given order agreed with a second analysis for all 137 antiferromagnets in our tests, so it is as sure as the calculated order and structure."}, "notes": ["In the calculated order, spins are opposed in half of the Mn–Mn pairs at 2.36 Å and in all at 2.94 Å. The real crystal's pattern can be another.", "The remaining notes are on the crystal's structure and ground state.", "r²SCAN can give a metal moments that are too large, or that the real one lacks, and can choose the wrong order."], "caution": "Some of these results are doubtful; see the notes after them.", "structure": {"cell": {"a": 5.99, "b": 2.938, "c": 8.069}, "sites": [["V", "4c", 0.1333, 0.25, 0.125], ["Mn", "4c", -0.0118, 0.25, 0.6138], ["B", "4c", 0.1515, 0.25, 0.8339], ["B", "4c", 0.2556, 0.25, 0.4255]], "relaxed_in": "r²SCAN", "starting_structure": "a guess, made by putting other elements into a known structure and scaling its cell"}, "values": {"is_altermagnet": false, "largest_spin_moment_within_a_sphere_μB": 1.65, "best_other_order_less_best_altermagnet_meV_per_magnetic_atom": -1.0}, "ground_state": {"method": "r²SCAN", "program": "dft", "energy_above_hull_meV_per_atom": 237, "magnetic_order": "antiferromagnetic"}, "notes_on_the_results": {"notes": ["It isn't an altermagnet, since a translation takes one spin's atoms to the other's, which makes the two spins' bands the same at every k-point. Of the orders that were searched, the best altermagnet lies within 4 meV per Mn of it, which is too close to rank.", "The remaining notes are on the crystal's structure and ground state.", "In its magnetic order, a distortion strains the crystal by up to 0.7% and shifts atoms by up to 0.03 Å, which is averaged out in the structure that is given."]}}